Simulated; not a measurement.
{"formula": "Cm(H2PO2)3·H2O", "space_group": "P-1", "property": "Bader charges", "method": {"name": "r²SCAN+rVV10, with Bader's analysis of the density", "program": "our DFT code", "known_error": "In our tests on over 100 crystals, our DFT code's and VASP's mean charges of an element differed by 0.01 e in the median, and by about 0.3 e at most, in perchlorates, where our DFT code's match a calculation with all the electrons."}, "notes": ["Sites are numbered by element in the order of the structure's list, and are given only where an element's atoms differ by 0.05 e or more.", "A Bader charge is not an oxidation state: in a salt it's usually smaller, and in an alloy it also counts how the atoms share the space.", "Our own script averages the atoms' charges, and gives any maximum of the density on a bond between two like atoms of a non-metal or metalloid to those atoms.", "The values leave out spin–orbit coupling.", "The remaining notes are on the crystal's structure and ground state.", "Nearly all the compounds of Cm from which the hull is built are copies of like elements' compounds, so a missing competing phase is likelier than usual.", "The gap in r²SCAN+rVV10 is typically 20 to 30% too narrow, by our tests.", "With spin–orbit coupling a gap in r²SCAN+rVV10 is usually too narrow, so it needn't be nearer the real one than the gap without.", "r²SCAN+rVV10 can choose the wrong magnetic order, or give one to a crystal that really has none."], "caution": "The crystal's structure or ground state is in some doubt; see the notes after the results.", "values": {"mean_charges_e": {"Cm": 2.32, "H": -0.27, "P": 3.44, "O": -1.49}, "charges_of_unlike_sites_e": {"H1": -0.57, "H2": 0.64, "H3": 0.64, "H4": -0.58, "H5": -0.58, "H6": -0.57, "H7": -0.57, "H8": -0.59, "O1": -1.53, "O2": -1.52, "O3": -1.28, "O4": -1.52, "O5": -1.52, "O6": -1.53, "O7": -1.54}, "mean_basin_volumes_Å3": {"Cm": 16.3, "H": 8.1, "P": 4.7, "O": 16.1}}, "structure": {"cell": {"a": 7.025, "b": 7.883, "c": 8.62, "alpha": 110.35, "beta": 97.73, "gamma": 106.05}, "sites": [["Cm", "2i", 0.1501, 0.3145, 0.3741], ["H", "2i", 0.0582, 0.3575, 0.8849], ["H", "2i", 0.1694, 0.9934, 0.5435], ["H", "2i", 0.1882, 0.7868, 0.4647], ["H", "2i", 0.2326, 0.1714, 0.9196], ["H", "2i", 0.357, 0.6603, 0.9233], ["H", "2i", 0.3762, 0.8927, 0.8309], ["H", "2i", 0.4564, 0.8608, 0.2568], ["H", "2i", 0.4519, 0.5628, 0.1232], ["P", "2i", 0.0346, 0.1852, 0.9095], ["P", "2i", 0.3566, 0.697, 0.7745], ["P", "2i", 0.468, 0.6987, 0.2872], ["O", "2i", -0.0137, 0.2123, 0.0805], ["O", "2i", 0.1158, 0.9803, 0.2467], ["O", "2i", 0.1351, 0.8679, 0.5503], ["O", "2i", 0.1512, 0.5715, 0.6454], ["O", "2i", 0.2804, 0.6235, 0.3453], ["O", "2i", 0.3223, 0.2466, 0.599], ["O", "2i", 0.4608, 0.3335, 0.2891]], "relaxed_in": "r²SCAN+rVV10", "starting_structure": "a guess, made by putting other elements into another crystal's structure, with its cell estimated from like compounds, by learned potentials and a fit to DFT's volumes"}, "ground_state": {"method": "r²SCAN+rVV10", "program": "our DFT code", "energy_above_hull_meV_per_atom": 49, "magnetic_order": "ferromagnetic", "kind_of_order_is_decided_in_this_method": false}, "notes_on_the_results": {"notes": ["The remaining notes are on the crystal's structure and ground state.", "The magnetic order is undecided, since the lowest states are too close to rank with confidence.", "The gap depends on the order: in r²SCAN+rVV10 and on the same k-points, another state, with opposed spins and no net moment, has a gap that is 0.12 eV wider."]}, "run_times": {"this_property": ["Our DFT code, r²SCAN+rVV10 single point with Bader charges (38 atoms, 120 k-points, spin-polarised): 1.9 min on 16 vCPUs (Intel Xeon)."]}}